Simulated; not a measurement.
{"formula": "Fr2TlF5", "space_group": "P4/mmm", "property": "orbital make-up of the electronic states", "method": {"name": "r²SCAN, with Löwdin's projections of the states", "program": "our DFT code", "known_error": "In our tests on 61 crystals, our DFT code and VASP agreed within 0.05 eV on a centre and 1 point on a share nine times in ten, but another choice of orbitals often changes a share by 10 to 60% of itself, and typically moves a centre by 0.1 eV, or by 0.3 for an early metal's d and 0.7 for a metal's p."}, "notes": ["Our DFT code projects the states on free atoms' orbitals, made orthogonal by Löwdin's method, and our own script averages over energy, so counts and shares are approximate.", "A shell's centre is the mean energy of the middle 80% of its filled states, over all its element's atoms, and its marks are the means around their 10% and 90% points. Its count includes its share of the bonds, so a formally empty shell has one too.", "What a shell has below the lowest energy that is counted, as in the 2s bands of N, O and F, is left out, so its count can be short.", "Energies are from the valence-band top, and states are counted down to −12 eV, or −17 for Tl 6s. A shell may have gaps between its marks, so its centre is a mean and needn't be a level. Weight in a distant band can pull a mark far out, and the centre too.", "The shares of the highest filled and the lowest empty state are means over any states that are degenerate with them. Those within 0.3 eV can differ, since a flatter band nearby can outweigh that state.", "The rest of the states lies in shells that aren't named, such as most elements' outer s, or in no orbital, as between the atoms. Most metals' empty p shells aren't projected on, so their neighbours' counts and shares take in part of that weight.", "These states are calculated without spin–orbit coupling, which would split Tl 6p.", "The remaining notes are on the crystal's structure and ground state.", "Nearly all the compounds of Fr from which the hull is built are copies of like elements' compounds, so a missing competing phase is likelier than usual.", "The gap of a halide in r²SCAN is typically 25 to 35% too narrow, by our tests."], "values": {"filled_shells": {"Tl 6s": {"electrons_per_atom": 0.7, "centre_eV": -4.58, "lower_mark_eV": -5.1, "upper_mark_eV": -3.0}, "Tl 6p": {"electrons_per_atom": 0.6, "centre_eV": -2.8, "lower_mark_eV": -4.2, "upper_mark_eV": -1.5}, "F 2p": {"electrons_per_atom": 5.7, "centre_eV": -1.28, "lower_mark_eV": -3.3, "upper_mark_eV": -0.5}}, "shares_within_0.3_eV_of_the_valence_band_top_percent": {"F 2p": 89, "the rest": 11}, "shares_within_0.3_eV_of_the_conduction_band_bottom_percent": {"Tl 6s": 39, "F 2p": 29, "the rest": 31}, "shares_of_the_highest_filled_state_percent": {"F 2p": 90, "the rest": 10}, "shares_of_the_lowest_empty_state_percent": {"Tl 6s": 35, "F 2p": 27, "the rest": 38}}, "structure": {"cell": {"a": 6.774, "c": 4.464}, "sites": [["Fr", "2e", 0, 0.5, 0.5], ["Tl", "1a", 0, 0, 0], ["F", "1b", 0, 0, 0.5], ["F", "4j", 0.223, 0.223, 0]], "relaxed_in": "r²SCAN", "starting_structure": "a guess, made by putting other elements into another crystal's structure, with its cell estimated from like compounds, by learned potentials and a fit to DFT's volumes"}, "ground_state": {"method": "r²SCAN", "program": "our DFT code", "energy_above_hull_meV_per_atom": 0, "magnetic_order": "none"}, "run_times": {"this_property": ["Our DFT code, r²SCAN single point with density of states (8 atoms, 96 k-points, 832-point k-mesh for the density of states): 20 s on 16 vCPUs (Intel Xeon)."]}}